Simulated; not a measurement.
{"formula": "Sr(AsF6)F", "space_group": "P-1", "property": "elastic stiffness", "method": {"name": "r²SCAN, from the stresses under strains of about 1% with the atoms relaxed, at 0 K", "program": "dft", "known_error": "In our tests of r²SCAN on semiconductors and insulators without moments, the bulk modulus was typically 6% from the measured one (167 crystals), and the shear modulus 4%, mostly too high (57)."}, "notes": ["The constants are the independent ones, in Voigt's notation, with x along a and y in the plane of a and b.", "The first three moduli are a polycrystal's, as Hill's means of Reuss's and Voigt's bounds, and they give the sound speeds and the Debye temperature. The hydrostatic bulk modulus is a single crystal's, in the limit of zero pressure. The minimum conductivity is Cahill's estimate of what vibrations alone would carry in the same solid fully disordered, at high temperature, and isn't the crystal's.", "An elastically stable crystal can still have unstable vibrations.", "The remaining notes are on the crystal's structure and ground state.", "The gap of a halide in r²SCAN is typically 25 to 35% too narrow, by our tests."], "caution": "Some of these results are doubtful; see the notes after them.", "values": {"bulk_modulus_GPa": 33.9, "shear_modulus_GPa": 13.0, "young_modulus_GPa": 34.5, "poisson_ratio": 0.33, "elastically_stable": true, "elastic_constants_GPa": {"C11": 80.3, "C12": 22.6, "C13": 10.2, "C22": 63.1, "C23": 40.1, "C33": 47.6, "C44": 24.1, "C55": 9.0, "C66": 14.9, "C14": 2.9, "C15": 3.0, "C16": 4.1, "C24": 1.6, "C25": 1.1, "C26": 5.2, "C34": -1.1, "C35": -7.9, "C36": 1.5, "C45": 0.8, "C46": 1.8, "C56": 4.3}, "density_g_per_cm3": 3.94, "hydrostatic_bulk_modulus_GPa": 30.4, "bulk_modulus_bounds_GPa": [30.4, 37.4], "shear_modulus_bounds_GPa": [8.5, 17.5], "universal_anisotropy_index": 5.5, "bulk_over_shear_modulus": 2.61, "young_moduli_along_x_y_z_GPa": [71.0, 20.2, 13.3], "linear_compressibilities_along_x_y_z_per_TPa": [9.87, -5.11, 28.2], "longitudinal_sound_speed_km_per_s": 3.6, "transverse_sound_speed_km_per_s": 1.81, "mean_sound_speed_km_per_s": 2.03, "debye_temperature_K": 252, "minimum_lattice_thermal_conductivity_W_per_m_K": 0.7}, "structure": {"cell": {"a": 4.654, "b": 7.202, "c": 7.759, "alpha": 104.43, "beta": 84.95, "gamma": 98.4}, "sites": [["Sr", "2i", 0.2399, 0.3203, 0.337], ["As", "2i", 0.3333, 0.1844, 0.8161], ["F", "2i", 0.1051, -0.0289, 0.8239], ["F", "2i", 0.1914, 0.1811, 0.6139], ["F", "2i", 0.0735, 0.3196, 0.9322], ["F", "2i", 0.2549, 0.6012, 0.5863], ["F", "2i", 0.433, 0.6076, 0.2], ["F", "2i", 0.5272, 0.8094, 0.9808], ["F", "2i", 0.4057, -0.0434, 0.2968]], "relaxed_in": "r²SCAN", "starting_structure": "a guess, made by putting other elements into another crystal's structure, and relaxing or resizing it with learned potentials"}, "ground_state": {"method": "r²SCAN", "program": "dft", "energy_above_hull_meV_per_atom": 0, "magnetic_order": "none"}, "notes_on_the_results": {"notes": ["The crystal is so anisotropic that its polycrystal's shear modulus, and what follows from that, is only a rough guide.", "The remaining notes are on the crystal's structure and ground state.", "The crystal's relaxation moved far from the starting structure."]}, "run_times": {"this_property": ["r²SCAN relaxation in a fixed cell for the elastic constants, 13 runs (18 atoms, 80 k-points): from 9 s (2 steps) to 40 s (5 steps) on 16 vCPUs, summing to 3.8 min."]}}